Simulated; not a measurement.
{"series": "The 180° wall on (10-10), the zigzag inversion boundary IDB*, in GaN with about 25% of its Ga replaced, in arrangement 1", "what_changes": "the guests", "about": "These values are gathered from the members' own records, and the series may have further members that aren't given here. A pair of members is compared in the methods that have both. The methods disagree on it if two put it in opposite orders, each by more than any stated margin, and it's otherwise too close to tell if one is within that margin. Signs are counted likewise. A percentage is null where the mean size is within the margin. Agreement between methods doesn't show that they're right.", "quantities": [{"quantity": "the wall's energy, in mJ/m²", "methods_and_checks": ["Plane-wave PAW DFT at 0 K in the DFT code. The structures are r²SCAN+rVV10's, and the other methods are single points on those, scaled to their own lattices. No directly measured wall energy was found to check these against."], "members": [{"member": "In", "r²SCAN+rVV10": 290.0, "r²SCAN": 272.0, "PBEsol": 269.0, "LDA": 295.0, "HSE06": 262.0}, {"member": "La", "note": "As those two cells relaxed, 1 of their 108 rows moved by over a third of a reversal, so the walls aren't all flat.", "r²SCAN+rVV10": 104.0, "r²SCAN": 96.0, "PBEsol": 86.0, "LDA": 94.0, "HSE06": 90.0}, {"member": "Sc", "r²SCAN+rVV10": 229.0, "r²SCAN": 215.0, "PBEsol": 210.0, "LDA": 227.0, "HSE06": 206.0}, {"member": "Y", "r²SCAN+rVV10": 172.0, "r²SCAN": 161.0, "PBEsol": 156.0, "LDA": 171.0, "HSE06": 151.0}], "agreement": {"margin": 10.0, "all methods": {"on_each_member's_sign": {"agree": 4, "disagree": 0}, "on_each_pair's_order": {"agree": 6, "disagree": 0}}, "r²SCAN against r²SCAN+rVV10": {"on_each_member's_sign": {"agree": 4, "disagree": 0}, "on_each_pair's_order": {"agree": 6, "disagree": 0}, "mean_difference": -12.8, "mean_absolute_difference_as_percent_of_the_mean_size": 6.4, "mean_absolute_difference_in_changes_between_members_as_percent_of_their_mean_size": 5.4}, "PBEsol against r²SCAN+rVV10": {"on_each_member's_sign": {"agree": 4, "disagree": 0}, "on_each_pair's_order": {"agree": 6, "disagree": 0}, "mean_difference": -18.5, "mean_absolute_difference_as_percent_of_the_mean_size": 9.3, "mean_absolute_difference_in_changes_between_members_as_percent_of_their_mean_size": 2.6}, "LDA against r²SCAN+rVV10": {"on_each_member's_sign": {"agree": 4, "disagree": 0}, "on_each_pair's_order": {"agree": 6, "disagree": 0}, "mean_difference": -2.0, "mean_absolute_difference_as_percent_of_the_mean_size": 2.3, "mean_absolute_difference_in_changes_between_members_as_percent_of_their_mean_size": 7.5}, "HSE06 against r²SCAN+rVV10": {"on_each_member's_sign": {"agree": 4, "disagree": 0}, "on_each_pair's_order": {"agree": 6, "disagree": 0}, "mean_difference": -21.5, "mean_absolute_difference_as_percent_of_the_mean_size": 10.8, "mean_absolute_difference_in_changes_between_members_as_percent_of_their_mean_size": 7.2}}}, {"quantity": "the mean barrier to one step of the wall, in mJ/m²", "methods_and_checks": ["Plane-wave PAW DFT at 0 K in the DFT code. The structures are r²SCAN+rVV10's, and the other methods are single points on those, scaled to their own lattices. These barriers are for a periodic cell, and none has been checked against a measurement. In AlN eight defects' effects on one changed by 100% of their mean size, on average, in a cell of twice the area. The wall was held flat, so that all the rows of atoms in one plane reverse together. A wall that moves row by row meets lower barriers."], "members": [{"member": "In", "r²SCAN+rVV10": 520.0, "r²SCAN": 514.0, "PBEsol": 496.0, "LDA": 529.0, "HSE06": 517.0}, {"member": "La", "note": "As those two cells relaxed, 1 of their 108 rows moved by over a third of a reversal, so the walls aren't all flat.", "r²SCAN+rVV10": 412.0, "r²SCAN": 401.0, "PBEsol": 375.0, "LDA": 407.0, "HSE06": 396.0}, {"member": "Sc", "note": "Band 3 didn't fully converge, and the largest force at its top is 0.01 eV/Å.", "r²SCAN+rVV10": 386.0, "r²SCAN": 382.0, "PBEsol": 360.0, "LDA": 384.0, "HSE06": 382.0}, {"member": "Y", "r²SCAN+rVV10": 383.0, "r²SCAN": 378.0, "PBEsol": 353.0, "LDA": 379.0, "HSE06": 376.0}], "agreement": {"margin": 10.0, "all methods": {"on_each_member's_sign": {"agree": 4, "disagree": 0}, "on_each_pair's_order": {"agree": 5, "disagree": 0, "too_close_to_tell": 1}}, "r²SCAN against r²SCAN+rVV10": {"on_each_member's_sign": {"agree": 4, "disagree": 0}, "on_each_pair's_order": {"agree": 5, "disagree": 0, "too_close_to_tell": 1}, "mean_difference": -6.5, "mean_absolute_difference_as_percent_of_the_mean_size": 1.5, "mean_absolute_difference_in_changes_between_members_as_percent_of_their_mean_size": 5.0}, "PBEsol against r²SCAN+rVV10": {"on_each_member's_sign": {"agree": 4, "disagree": 0}, "on_each_pair's_order": {"agree": 5, "disagree": 0, "too_close_to_tell": 1}, "mean_difference": -29.2, "mean_absolute_difference_as_percent_of_the_mean_size": 6.9, "mean_absolute_difference_in_changes_between_members_as_percent_of_their_mean_size": 9.8}, "LDA against r²SCAN+rVV10": {"on_each_member's_sign": {"agree": 4, "disagree": 0}, "on_each_pair's_order": {"agree": 5, "disagree": 0, "too_close_to_tell": 1}, "mean_difference": -0.5, "mean_absolute_difference_as_percent_of_the_mean_size": 1.2, "mean_absolute_difference_in_changes_between_members_as_percent_of_their_mean_size": 10.1}, "HSE06 against r²SCAN+rVV10": {"on_each_member's_sign": {"agree": 4, "disagree": 0}, "on_each_pair's_order": {"agree": 5, "disagree": 0, "too_close_to_tell": 1}, "mean_difference": -7.5, "mean_absolute_difference_as_percent_of_the_mean_size": 1.8, "mean_absolute_difference_in_changes_between_members_as_percent_of_their_mean_size": 9.6}}}]}